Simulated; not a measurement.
{"title": "Ordered monolayers of R–SH (R = dodecyl) on bare Cu₂O(111)", "method": "Plane-wave PAW DFT in VASP 6.6.1, at 0 K with no vibrations. rev-vdW-DF2 relaxed the structures, and r²SCAN+rVV10, optB88-vdW and BEEF-vdW are single points on those. The three vdW-DFs use VASP's recommended PAW datasets at 500 eV, and r²SCAN+rVV10 harder ones at 600 eV. The single points have real-space projectors, a dipole correction and on a metal a finer mesh of k-points than the relaxations. Smearing is Gaussian, of 0.15 eV on a metal and otherwise 0.03, and energies are extrapolated to none. At each density, rigid molecules with extended chains were packed from random starts, the learned potential PET-MAD-S with D3 relaxed and varied the best of those, and DFT relaxed the lowest few. The free molecule is the lowest of up to four conformers, with its chain extended. A second search on the potential began from the lowest arrangements of the heads and their protons that it had found with ethyl tails.", "known_errors": "This kind of calculation missed our marks against measured monolayers, each of which was compared at its measured density, or else at the one with the lowest energy per molecule. For 33 layers the change of work function was off by 0.5 to 0.6 eV (69 to 87%, by the functional), mostly too negative, which is about as poor as guessing one value. Only 8 of those were measured from a clean face, and there rev-vdW-DF2 was off by 0.4 eV (56%). The tilts of 22 were off by 23° (109%), mostly too large. The thicknesses of 13 were off by 18%, and the densities of 18 by 19%, both mostly too small. The energies are unchecked. A second, harder search of 55 random layers found a packing over 0.1 eV lower for 3 of them, by up to 0.3 eV (16%). It moved their changes of work function, which depend strongly on the packing, by about 0.14 eV (12%) on average, and by up to 1.6 eV. Finer k-points moved 16 layers' energies by at most 0.02 eV (0.3% on average). The layer is a perfect crystal with at most three molecules in its cell, on a flat face. So small a cell can space the heads unevenly, which overstates a layer's crowding. A real layer has disordered chains, domains and pinholes, and may rebuild the face, as thiolates do on Cu, Ag and Au by binding adatoms. The search started from the stated form of the head, with acidic protons free to move, so another form may be lower. No barrier to forming the layer, or to its falling apart, was calculated. The energies leave out the entropy that a gas loses on binding, and any solvent, so they don't by themselves say which density forms. ", "face": {"name": "bare Cu₂O(111)", "made": "The slab was cut from the bulk crystal, with 4 trilayers, of which the lowest 2 are held. Its back is bare and relaxed. It keeps the lattice constants of r²SCAN+rVV10, and was relaxed again in each layer's own cell.", "reference": "In some cells the clean face takes another form, which in rev-vdW-DF2 lowers its energy by 0.13 eV per nm², and changes its work function by -0.13 eV. The energies and changes of work function all count from that form, whose gain per area and vacuum level are from runs in one such cell.", "caveat": "This is the stoichiometric face, whose singly bonded Cu have sunk sideways, 1.6 Å from their sites, and move easily. A face without them may be more stable, and wasn't tried."}, "molecule": {"formula": "C₁₂H₂₆S", "smiles": "SCCCCCCCCCCCC", "R": "dodecyl"}, "equation": "R–SH → RS* + H*", "notation": "* marks what is on the face, and a negative energy is downhill from the clean face and the gas. The H* is on one of the face's anions. A tilt is from the face's normal, and the thickness runs from the clean face's highest atom to each molecule's highest, both other than H, and is averaged over the cell's molecules. The change of work function is that of the vacuum level over the face, against that under the slab. It leaves out band bending.", "layers": [{"molecules_per_nm²": 4.84, "area_per_molecule_Å²": 20.7, "molecules_in_the_cell": 3, "k_points": "2×3", "energy_of_the_equation_per_molecule_eV": {"rev-vdW-DF2": -2.54, "r²SCAN+rVV10": -2.67, "optB88-vdW": -2.99, "BEEF-vdW": -2.1}, "energy_per_area_in_rev-vdW-DF2_eV_per_nm²": -12.3, "change_of_work_function_eV": {"rev-vdW-DF2": -1.39, "r²SCAN+rVV10": -1.4, "optB88-vdW": -1.39, "BEEF-vdW": -1.28}, "tilt_of_each_tail_degrees": [33, 34, 32], "thickness_Å": 14.5, "gauche_bonds_within_the_cell's_tails": 0, "each_molecule's_bonds_to_the_face_Å": ["S–Cu 2.16, S–Cu 2.16, S–Cu 2.82", "S–Cu 2.16, S–Cu 2.18", "S–Cu 2.15, S–Cu 2.17"], "packings_relaxed_with_the_potential": 470, "DFT's_other_packings_above_it_eV_per_molecule": [0.0], "doubts": ["Some of these results are doubtful; see the notes after them."], "notes_on_the_results": {"doubts": ["The molecules have pulled 2 Cu a cell out of the face, so they may go on to etch it."]}}, {"molecules_per_nm²": 3.23, "area_per_molecule_Å²": 31.0, "molecules_in_the_cell": 1, "k_points": "3×3", "energy_of_the_equation_per_molecule_eV": {"rev-vdW-DF2": -2.54, "r²SCAN+rVV10": -2.73, "optB88-vdW": -2.95, "BEEF-vdW": -2.23}, "energy_per_area_in_rev-vdW-DF2_eV_per_nm²": -8.2, "change_of_work_function_eV": {"rev-vdW-DF2": -1.24, "r²SCAN+rVV10": -1.22, "optB88-vdW": -1.24, "BEEF-vdW": -1.13}, "tilt_of_each_tail_degrees": [51], "thickness_Å": 11.0, "gauche_bonds_within_the_cell's_tails": 0, "each_molecule's_bonds_to_the_face_Å": ["S–Cu 2.18, S–Cu 2.18"], "packings_relaxed_with_the_potential": 193, "DFT's_other_packings_above_it_eV_per_molecule": [0.01, 0.01], "notes_on_the_results": {"doubts": ["One of the face's Cu has moved by 1.6 Å under the layer, and the values include that change of the face."]}}], "between_the_densities": {"molecules_per_nm²_with_the_lowest_energy_per_molecule": {"rev-vdW-DF2": 3.23, "r²SCAN+rVV10": 3.23, "optB88-vdW": 4.84, "BEEF-vdW": 3.23}, "one_density_is_within_0.05_eV_of_the_lowest_in_every_method": true, "energy_of_each_added_molecule_eV": {"from 3.23 to 4.84 per nm²": {"rev-vdW-DF2": -2.5, "r²SCAN+rVV10": -2.6, "optB88-vdW": -3.1, "BEEF-vdW": -1.9}}, "note": "An added molecule's energy is a small difference between two layers, which magnifies their errors several times."}, "structure_of_one_layer": {"molecules_per_nm²": 4.84, "cell_Å": [[0.0, 10.362, 0.0], [-5.982, 0.0, 0.0], [0.0, 0.0, 42.0]], "atoms_Å": ["O -5.47 6.92 1.00 held", "Cu -2.01 4.68 2.22 held", "Cu -0.87 7.84 1.72 held", "Cu -4.03 7.78 1.63 held", "Cu -5.60 5.26 1.69 held", "O -2.49 8.65 2.11 held", "O -3.14 5.58 3.47 held", "Cu -2.94 8.86 3.91 held", "Cu -4.65 6.40 4.16 held", "Cu -1.66 6.41 4.21 held", "Cu -0.22 9.05 4.25 held", "O -0.15 7.29 4.84 held", "O -3.25 9.03 5.76", "Cu -0.17 7.28 6.69", "Cu -4.74 9.93 6.45", "Cu -1.75 9.88 6.52", "Cu -3.17 7.30 6.45", "O -3.21 5.57 7.17", "O -0.14 7.28 8.58", "Cu -3.08 5.77 9.02", "Cu -1.92 8.18 8.70", "Cu -3.44 10.70 8.83", "Cu -0.29 5.39 8.79", "O -3.74 8.84 9.15", "O -2.48 1.74 1.00 held", "Cu -5.00 9.86 2.22 held", "Cu -3.86 2.66 1.72 held", "Cu -1.04 2.60 1.63 held", "Cu -2.60 0.08 1.69 held", "O -5.48 3.47 2.11 held", "O -0.15 0.39 3.47 held", "Cu -5.93 3.68 3.91 held", "Cu -1.66 1.22 4.16 held", "Cu -4.65 1.23 4.21 held", "Cu -3.21 3.87 4.25 held", "O -3.14 2.11 4.84 held", "O -0.23 3.83 5.76", "Cu -3.17 2.12 6.71", "Cu -1.72 4.73 6.44", "Cu -4.72 4.68 6.50", "Cu -0.22 2.10 6.48", "O -0.25 0.39 7.24", "O -3.16 2.16 8.56", "Cu -0.61 10.44 9.06", "Cu -4.85 2.87 8.85", "Cu -3.78 4.15 10.93", "Cu -2.34 11.37 11.28", "O -0.53 3.62 9.33", "S -1.10 9.62 10.99", "C 0.46 9.42 11.96", "C 0.34 9.72 13.45", "C 1.67 9.43 14.15", "C 1.70 9.76 15.64", "C 3.06 9.50 16.28", "C 3.13 9.86 17.76", "C 4.49 9.57 18.40", "C 4.56 9.95 19.88", "C 5.90 9.62 20.53", "C 6.00 10.01 22.00", "C 7.35 9.66 22.63", "C 7.47 10.07 24.10", "H 1.22 10.07 11.52", "H 0.75 8.36 11.81", "H -0.47 9.11 13.91", "H 0.05 10.78 13.58", "H 1.94 8.36 14.00", "H 2.47 10.00 13.63", "H 1.42 10.82 15.79", "H 0.92 9.17 16.17", "H 3.33 8.43 16.15", "H 3.84 10.07 15.73", "H 2.34 9.31 18.31", "H 2.89 10.93 17.89", "H 5.28 10.12 17.85", "H 4.72 8.50 18.28", "H 4.34 11.03 20.00", "H 3.75 9.42 20.43", "H 6.71 10.13 19.97", "H 6.11 8.54 20.42", "H 5.18 9.51 22.57", "H 5.81 11.10 22.11", "H 8.15 10.14 22.05", "H 7.52 8.57 22.54", "H 6.71 9.55 24.72", "H 7.31 11.15 24.22", "H 8.46 9.82 24.51", "S -4.03 12.60 11.90", "C -3.76 13.03 13.68", "C -2.33 12.89 14.19", "C -2.23 13.25 15.67", "C -0.86 12.98 16.29", "C -0.80 13.33 17.77", "C 0.55 13.02 18.42", "C 0.60 13.40 19.90", "C 1.93 13.07 20.57", "C 1.99 13.47 22.05", "C 3.31 13.13 22.73", "C 3.37 13.57 24.19", "C 4.69 13.22 24.86", "H -4.43 12.37 14.26", "H -4.12 14.06 13.82", "H -1.65 13.53 13.59", "H -1.99 11.85 14.03", "H -2.50 14.31 15.81", "H -3.00 12.67 16.23", "H -0.61 11.91 16.15", "H -0.09 13.55 15.74", "H -1.03 14.41 17.90", "H -1.60 12.79 18.31", "H 1.35 13.56 17.88", "H 0.77 11.94 18.31", "H -0.22 12.88 20.44", "H 0.39 14.48 20.01", "H 2.13 11.99 20.48", "H 2.75 13.58 20.02", "H 1.16 12.98 22.59", "H 1.80 14.56 22.13", "H 4.14 13.61 22.17", "H 3.49 12.04 22.66", "H 2.54 13.09 24.75", "H 3.19 14.66 24.25", "H 5.54 13.71 24.35", "H 4.88 12.13 24.84", "H 4.71 13.54 25.92", "S -3.19 6.23 11.12", "C -1.51 6.02 11.88", "C -1.59 6.26 13.39", "C -0.24 5.99 14.07", "C -0.23 6.33 15.56", "C 1.11 6.04 16.23", "C 1.16 6.41 17.71", "C 2.50 6.10 18.37", "C 2.56 6.49 19.85", "C 3.90 6.16 20.51", "C 3.98 6.56 21.99", "C 5.33 6.22 22.63", "C 5.41 6.62 24.10", "H -0.85 6.75 11.40", "H -1.15 5.00 11.65", "H -2.36 5.60 13.83", "H -1.91 7.30 13.58", "H 0.02 4.92 13.93", "H 0.56 6.56 13.55", "H -0.48 7.40 15.69", "H -1.03 5.76 16.08", "H 1.35 4.96 16.12", "H 1.92 6.58 15.69", "H 0.36 5.86 18.25", "H 0.93 7.48 17.83", "H 3.31 6.64 17.83", "H 2.73 5.02 18.27", "H 2.35 7.57 19.96", "H 1.75 5.96 20.40", "H 4.72 6.67 19.96", "H 4.11 5.08 20.42", "H 3.17 6.06 22.55", "H 3.79 7.64 22.09", "H 6.13 6.72 22.06", "H 5.51 5.14 22.53", "H 4.66 6.09 24.71", "H 5.23 7.70 24.23", "H 6.40 6.40 24.53", "H -3.73 8.66 10.12", "H -1.34 3.16 8.99", "H 0.68 7.80 8.85"]}, "run_times": ["rev-vdW-DF2 relaxation of a molecule in VASP, with the learned potential PET-MAD-S choosing the steps, 2 runs (39 atoms): 254 to 431 s each on 32 vCPUs (AMD EPYC).", "single points of a molecule in VASP, in rev-vdW-DF2, optB88-vdW, BEEF-vdW (39 atoms): 370 s on 32 vCPUs (AMD EPYC).", "single points of a molecule in VASP, in r²SCAN+rVV10 (39 atoms): 375 s on 32 vCPUs (AMD EPYC).", "search over packings with the learned potential PET-MAD-S and D3, 7 runs (75 to 165 atoms): 656 to 2,565 s each on 32 vCPUs (AMD EPYC, Intel Xeon).", "rev-vdW-DF2 relaxation in VASP, with the learned potential PET-MAD-S choosing the steps, 5 runs (63 to 165 atoms): 523 to 2,780 s each on 32 vCPUs (AMD EPYC).", "rev-vdW-DF2 relaxation in VASP, with the learned potential PET-MAD-S choosing the steps, 4 runs (24 to 48 atoms): 1,128 to 17,528 s each on 16 vCPUs (AMD EPYC).", "single points in VASP, in rev-vdW-DF2, optB88-vdW, BEEF-vdW, 2 runs (63 to 165 atoms): 538 to 1,412 s each on 32 vCPUs (AMD EPYC).", "single points in VASP, in r²SCAN+rVV10, 4 runs (24 to 165 atoms): 332 to 1,467 s each on 32 vCPUs (AMD EPYC).", "single points in VASP, in rev-vdW-DF2, with spin, 2 runs (63 to 165 atoms): 435 to 1,925 s each on 32 vCPUs (AMD EPYC).", "single points in VASP, in rev-vdW-DF2, optB88-vdW, BEEF-vdW, 2 runs (24 to 48 atoms): 1,032 to 1,865 s each on 16 vCPUs (AMD EPYC).", "search over packings with the learned potential PET-MAD-S and D3, 7 runs (33 to 63 atoms): 146 to 409 s each on 16 vCPUs (AMD EPYC)."]}